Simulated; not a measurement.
{"material": "P6₃/mmc CrSb(10-11) on Pm-3m RbMnF₃(100)", "family": "metals on semiconductors and insulators", "design": {"substrate": "RbMnF3", "film": "CrSb", "fit": 1}, "method": "One abrupt interface between two stoichiometric slabs in vacuum, at 0 K, with the film strained to the substrate. Indices are on the axes of each space group's standard setting. Each crystal was relaxed beforehand in r²SCAN+rVV10 in VASP. The learned potential PET-MAD ranked its faces and endings, and with D3 chose the arrangement, and but for magnetic metals and some other magnets set the film's thinning and inner displacements and each slab's far face, which DFT holds as they are. r²SCAN+rVV10 in our DFT code (PAW, 480 eV, dipole correction) relaxed up to 6 Å on each side of the interface, and the same atoms of each slab alone, for up to three pairs of endings. The values are those of the pair with the highest work of separation less the cost of its two cuts, which is the potential's less what the bare slabs gain in DFT. Band edges are those of the unstrained bulk crystals in HSE06, plus any spin–orbit shift from r²SCAN in VASP, lined up by the atoms' potentials in each slab's middle, and followed to the interface along any field there.", "check_against_measurements": {"summary": "The barriers were compared with published measurements on 249 pairs, whatever face was measured and with a pair's two barriers related by its measured gap, and were 0.45 eV off for electrons and 0.53 for holes (root mean square), with the largest misses on wide gaps. Their differences between two substrates under one metal beat predicting none, though for electrons only narrowly without the gaps of over 5 eV, but those between two metals on one substrate didn't: they were 0.44 eV off against 0.38, though 70% of those measured at 0.2 eV or more had the right sign. The works were compared with those of 62 pairs, mostly from liquid drops on ceramics or glass and then raised by 28% (the median by which the solid metals' calculated surface energies exceed their liquids' measured surface tensions), and were 0.76 J/m² too high on average, most of all on nitrides, SiC and diamond, and their differences were worse than predicting none (1.04 against 0.54 J/m²). The dipole is unchecked. Where two metals' barriers were calculated to differ by 0.65 eV or more, the measured difference was typically a third of that, so a ranking of metals is the calculation's, and may not hold in real contacts. The 25 electron barriers that were calculated at 0.6 eV or less, with 1.5 eV or more for holes, were 0.5 eV too low on average. About a fifth of the library was added after this comparison: most of its magnets, ordered alloys and semimetals, every crystal of over 24 atoms, and those with Pr, Nd or a noble gas. Eleven electron barriers with those metals, seven of them Cr's, were then 0.77 eV off, or 0.43 without Cr on BN, which was 2.2 eV too low. Three more were stopped unfinished.", "properties": {"electron barrier": {"bar": "missed, with an error in a change of substrate of 0.63 eV, against a bar of 0.40 and 1.31 for predicting no change", "least_change_taken_as_resolved": "0.65 eV"}, "hole barrier": {"bar": "missed, with an error in a change of substrate of 0.80 eV, against a bar of 0.40 and 1.71 for predicting no change", "least_change_taken_as_resolved": "0.8 eV"}}, "failed": {"a barrier's change between two metals on one substrate": "an error of 0.44 eV, against a bar of 0.40 and 0.38 for predicting no change", "work of separation": "an error in a change of 1.04 J/m², against a bar of 0.45 and 0.54 for predicting no change"}}, "known_limit": "Against measurements of liquid metals on crystals with a gap, this method's works of separation did worse than predicting no change. They are those of ideal, clean faces, and can be many times the measured ones, above all on diamond, SiC and nitrides. Our DFT code often warns that a k-mesh, which is shifted off Γ, lacks the crystal's symmetry. For 107 bulk crystals with that warning, the HSE06 gaps were within 0.1 eV of VASP's. Its effect on the slabs is untested.", "warnings": ["r²SCAN often makes a magnetic metal's moments too large, as it may CrSb's.", "HSE06 can miss a magnet's gap by over 1 eV. It makes those of iron(III)'s and chromium(III)'s oxides too wide, and those of manganese(II)'s compounds too narrow.", "Only one relative direction of the two magnets' spins was tried.", "Nothing tests how far the two crystals would react in time, or whether this interface could be grown. Other faces, endings or oxygen contents can give very different values."], "caution": "Some of these results are doubtful; see the notes after them.", "substrate": {"formula": "RbMnF3", "space_group": "Pm-3m", "lattice_lengths_A": [4.2, 4.2, 4.2], "face": "(100)", "cells_in_the_ending": 1, "outer_planes_before_relaxing": "Mn₂F₄, Rb₂F₂ at 2.1 Å", "on_the_relaxed_bare_face": "each element's outermost atom lies at a depth of 0.0 Å for F, 0.0 Å for Mn and 2.1 Å for Rb", "space_group_note": "The group is that without the spins. The cell was relaxed in a magnetic order of lower symmetry.", "hse06_gap_eV": 5.49, "r2scan_rvv10_gap_without_spin_orbit_coupling_eV": 3.63, "spin_orbit_coupling_included": false, "bare_ionisation_energy_eV": 6.26, "bare_electron_affinity_eV": 0.77}, "film": {"formula": "CrSb", "space_group": "P6_3/mmc", "lattice_lengths_A": [4.161, 4.161, 5.501], "face": "(10-11)", "cells_in_the_ending": 1, "outer_planes_before_relaxing": "Cr, CrSb at 1.4 Å, Sb at 1.8 Å", "on_the_relaxed_bare_face": "each element's outermost atom lies at a depth of 0.0 Å for Cr and 1.2 Å for Sb", "space_group_note": "The group is that without the spins. The cell was relaxed in a magnetic order of lower symmetry.", "note": "The lattice lengths are the unstrained crystal's, and the bare levels the strained film's.", "bare_work_function_eV": 3.48}, "fit": "4 cells of CrSb(10-11) on 3 of RbMnF₃(100), with [1-210] along [001], in 105.8 Å² and 214 atoms; the film is strained by +0.9% and −4.2% in the plane and +1.8% along its normal", "values": {"electron_barrier_eV": 2.99, "hole_barrier_eV": 2.5, "work_of_separation_J_per_m2": 0.95, "shortest_distance_across_A": 2.0, "interface_dipole_eV": -0.28}, "standard_errors": {}, "definitions": {"electron_barrier_eV": "The substrate's conduction edge less the Fermi level.", "hole_barrier_eV": "The Fermi level less the substrate's valence edge.", "work_of_separation_J_per_m2": "The energy to part the interface into two relaxed slabs, with the film still strained.", "shortest_distance_across_A": "The shortest distance between an atom of the substrate and one of the film.", "interface_dipole_eV": "How far joining raises the film's levels against the substrate's, from where a common vacuum level puts them."}, "search": ["the learned potential PET-MAD, with D3's dispersion, relaxed 32 placings of 4 pairs of endings, and has a work of separation of 2.10 J/m² for this one", "RbMnF₃ ends, before relaxing and in one cell of its face, in Mn₂F₄, Rb₂F₂ at 2.1 Å", "CrSb ends, before relaxing and in one cell of its face, in Cr, CrSb at 1.4 Å, Sb at 1.8 Å", "the potential has no spin, and was given Zn in place of Mn and V in place of Cr", "in the search, magnetic CrSb kept its bulk's structure throughout"], "other_endings": ["in the same DFT with CrSb ending in CrSb, Sb at 0.5 Å, Cr at 1.8 Å, which ranks 0.29 J/m² behind: electron barrier 3.11 eV, hole barrier 2.38 eV, dipole +0.85 eV and work of separation 0.66 J/m², with a bare work function of 4.73 eV for CrSb and Cr–F nearest across (its joined cell's furthest atom, of F, moved 0.63 Å; less sure, for an unsettled relaxation)", "in the same DFT with RbMnF₃ ending in Rb₂F₂, Mn₂F₄ at 2.1 Å, which ranks 0.52 J/m² behind: electron barrier 1.93 eV, hole barrier 3.55 eV, dipole +2.19 eV and work of separation 0.61 J/m², with a bare ionisation energy of 4.84 eV for RbMnF₃ and Cr–F nearest across (its joined cell's furthest atom, of F, moved 0.53 Å; less sure, for an unsettled relaxation)"], "bonding": "shortest distance across 2.00 Å (Cr–F, the film's atom first); contacts within 1.17 times their covalent radii and 0.7 Å of both atoms' shortest: Cr–F 8.5 per nm² at 2.00–2.17 Å, Cr–Mn 3.8 per nm² at 2.64–3.18 Å, Sb–Mn 5.7 per nm² at 2.70–3.12 Å", "magnetism": ["bulk RbMnF₃ is antiferromagnetic, with 4.6 µB on Mn, which came lowest from 4 collinear starts in VASP's r²SCAN before it was relaxed, by 14 meV for each magnetic atom; longer and non-collinear orders weren't tried, and the real crystal's may differ", "in our DFT code's spheres, which differ from VASP's, its magnetic atoms nearest the interface have 3.8 to 4.0 µB on Mn, against 4.2 µB on Mn at the bare face; inside the slab they have 4.1 to 4.2 µB on Mn", "RbMnF₃'s cells are counted as magnetic ones, and its slab's moments needn't cancel", "RbMnF₃'s edges leave out spin–orbit coupling", "bulk CrSb is antiferromagnetic, with 3.4 µB on Cr, which came lowest from 6 collinear starts in VASP's r²SCAN before it was relaxed, by 107 meV for each magnetic atom; longer and non-collinear orders weren't tried, and the real crystal's may differ", "in our DFT code's spheres, which differ from VASP's, its magnetic atoms nearest the interface have 2.9 to 3.1 µB on Cr, against 3.7 µB on Cr at the bare face; inside the slab they have 3.1 µB on Cr", "CrSb's cells are counted as magnetic ones, and its slab's moments needn't cancel", "with spins started as in the bulk, the joined cell has −2.1 µB, and its parts −3.1"], "moments_of_the_structures_atoms_bohr_magnetons": [0.0, 0.05, 0.0, -0.05, 4.03, 0.0, -0.0, -4.03, -0.0, 0.0, -0.0, 0.01, 0.0, -0.01, 4.09, 0.0, 0.0, -4.09, -0.0, -0.0, 0.0, 0.0, -0.0, -0.0, 4.2, 0.0, -0.0, -4.2, -0.0, -0.0, 0.0, -0.0, 0.0, 0.0, 4.14, -0.0, -0.0, -4.13, -0.01, -0.0, 0.0, 0.02, -0.0, -0.01, 4.02, 0.06, -0.02, -4.08, 0.02, 0.0, 0.0, 0.05, 0.0, -0.05, 4.03, 0.0, -0.0, -4.03, -0.0, 0.0, 0.0, 0.01, 0.0, -0.01, 4.09, -0.0, -0.0, -4.09, -0.0, -0.0, -0.0, 0.0, -0.0, -0.0, 4.2, 0.0, 0.0, -4.2, 0.0, 0.0, 0.0, 0.0, -0.0, -0.0, 4.17, -0.01, 0.0, -4.17, 0.0, 0.0, 0.0, 0.02, 0.0, -0.02, 4.04, 0.03, 0.02, -3.96, -0.01, 0.01, -0.0, 0.05, 0.0, -0.05, 4.03, 0.0, -0.0, -4.03, -0.0, 0.0, 0.0, 0.01, 0.0, -0.01, 4.09, 0.0, -0.0, -4.09, 0.0, 0.0, -0.0, 0.0, -0.0, -0.0, 4.2, -0.0, 0.0, -4.2, -0.0, 0.0, -0.0, -0.0, 0.0, 0.0, 4.09, 0.01, -0.0, -4.08, 0.01, 0.0, 0.0, -0.05, -0.0, 0.05, 3.77, 0.0, -0.03, -3.76, -0.02, 0.06, -0.1, -3.49, 0.08, 3.02, 0.02, -3.11, 0.02, 3.11, -0.02, -3.11, -0.0, 3.06, -0.0, -3.36, -0.08, 2.93, -0.11, -3.48, 0.08, 3.02, 0.02, -3.11, 0.02, 3.11, -0.0, -3.11, -0.01, 3.07, 0.01, -3.36, -0.05, 3.0, -0.11, -3.5, 0.08, 3.01, 0.01, -3.11, 0.02, 3.1, -0.0, -3.05, -0.01, 2.97, -0.02, -3.3, -0.06, 3.07, -0.11, -3.48, 0.08, 3.01, 0.01, -3.12, 0.02, 3.12, -0.01, -3.08, 0.02, 3.05, -0.01, -2.7, -0.06, 3.08], "structure": {"cell_A": [[5.94, 5.94, 0.0], [-11.88, 5.94, 0.0], [0.0, 0.0, 44.8]], "symbols": "Rb F Rb F Mn F F Mn F F Rb F Rb F Mn F F Mn F F Rb F Rb F Mn F F Mn F F Rb F Rb F Mn F F Mn F F Rb F Rb F Mn F F Mn F F Rb F Rb F Mn F F Mn F F Rb F Rb F Mn F F Mn F F Rb F Rb F Mn F F Mn F F Rb F Rb F Mn F F Mn F F Rb F Rb F Mn F F Mn F F Rb F Rb F Mn F F Mn F F Rb F Rb F Mn F F Mn F F Rb F Rb F Mn F F Mn F F Rb F Rb F Mn F F Mn F F Rb F Rb F Mn F F Mn F F Sb Cr Sb Cr Sb Cr Sb Cr Sb Cr Sb Cr Sb Cr Sb Cr Sb Cr Sb Cr Sb Cr Sb Cr Sb Cr Sb Cr Sb Cr Sb Cr Sb Cr Sb Cr Sb Cr Sb Cr Sb Cr Sb Cr Sb Cr Sb Cr Sb Cr Sb Cr Sb Cr Sb Cr Sb Cr Sb Cr Sb Cr Sb Cr", "substrate_atoms": 150, "positions_from_the_learned_potential_A": [[-5.94, 8.91, 6.87], [-2.97, 8.91, 6.81], [-2.97, 5.94, 6.87], [-5.94, 5.94, 6.81], [-2.97, 8.91, 8.78], [-1.49, 7.42, 8.8], [-7.42, 4.45, 8.8], [-5.94, 5.94, 8.78], [-4.46, 10.39, 8.79], [-4.45, 7.42, 8.79], [-2.97, 5.94, 10.82], [-5.94, 5.94, 10.79], [-5.94, 8.91, 10.82], [-2.97, 8.91, 10.79], [-5.94, 5.94, 12.8], [-4.45, 10.39, 12.8], [-4.45, 7.42, 12.8], [-2.97, 8.91, 12.8], [-1.48, 7.42, 12.8], [-7.42, 4.45, 12.8], [-5.94, 8.91, 14.9], [-2.97, 8.91, 14.9], [-2.97, 5.94, 14.9], [-5.94, 5.94, 14.9], [-2.97, 8.91, 17.0], [-1.48, 7.42, 17.0], [-7.42, 4.45, 17.0], [-5.94, 5.94, 17.0], [-4.45, 10.39, 17.0], [-4.45, 7.42, 17.0], [-2.97, 5.94, 19.1], [-5.94, 5.94, 19.1], [-5.94, 8.91, 19.1], [-2.97, 8.91, 19.1], [-5.95, 5.91, 21.13], [-4.37, 10.32, 21.24], [-4.43, 7.45, 21.31], [-2.97, 8.91, 21.04], [-1.59, 7.53, 21.23], [-7.46, 4.43, 21.25], [-5.89, 8.9, 23.16], [-2.63, 9.2, 24.38], [-2.8, 5.87, 23.29], [-6.06, 5.73, 23.46], [-3.4, 8.74, 26.04], [-1.02, 7.14, 25.62], [-7.28, 5.61, 26.44], [-5.66, 5.85, 25.35], [-4.79, 10.59, 25.34], [-4.55, 7.36, 25.05], [-0.0, 2.97, 6.87], [-8.91, 8.91, 6.81], [-8.91, 5.94, 6.87], [5.94, 5.94, 6.81], [2.97, 2.97, 8.78], [-7.43, 7.42, 8.8], [-7.42, 10.39, 8.8], [-5.94, 11.88, 8.78], [1.48, 4.45, 8.79], [-10.39, 7.42, 8.79], [-8.91, 5.94, 10.82], [-5.94, 11.88, 10.79], [-0.0, 2.97, 10.82], [-8.91, 8.91, 10.79], [0.0, 0.0, 12.8], [1.48, 4.45, 12.8], [1.48, 1.48, 12.8], [2.97, 2.97, 12.8], [-7.42, 7.42, 12.8], [-7.42, 10.39, 12.8], [0.0, 2.97, 14.9], [2.97, 2.97, 14.9], [-8.91, 5.94, 14.9], [0.0, 0.0, 14.9], [2.97, 2.97, 17.0], [-7.42, 7.42, 17.0], [-7.42, 10.39, 17.0], [0.0, 0.0, 17.0], [1.48, 4.45, 17.0], [1.48, 1.48, 17.0], [-8.91, 5.94, 19.1], [0.0, 0.0, 19.1], [0.0, 2.97, 19.1], [2.97, 2.97, 19.1], [0.0, 0.02, 21.07], [1.54, 4.4, 21.1], [-10.33, 7.39, 21.16], [-8.9, 8.91, 21.08], [-7.35, 7.35, 21.22], [-7.36, 10.37, 21.15], [-0.17, 3.11, 23.0], [-8.8, 8.92, 23.11], [-8.83, 5.86, 23.24], [-11.75, 5.92, 23.1], [3.03, 3.33, 25.02], [-7.65, 7.79, 25.39], [-7.28, 10.44, 25.4], [0.06, 0.33, 24.99], [1.42, 4.3, 24.88], [-10.16, 7.28, 25.38], [-0.0, 8.91, 6.87], [-2.97, 2.97, 6.81], [2.97, 5.94, 6.87], [-0.0, 5.94, 6.81], [-2.97, 2.97, 8.78], [-1.49, 1.48, 8.8], [-1.48, 4.45, 8.8], [-0.0, 5.94, 8.78], [-4.46, 4.45, 8.79], [1.49, 7.42, 8.79], [2.97, 5.94, 10.82], [0.0, 5.94, 10.79], [-0.0, 8.91, 10.82], [-2.97, 2.97, 10.79], [0.0, 5.94, 12.8], [-4.45, 4.45, 12.8], [1.48, 7.42, 12.8], [-2.97, 2.97, 12.8], [-1.48, 1.48, 12.8], [-1.48, 4.45, 12.8], [-5.94, 2.97, 14.9], [-2.97, 2.97, 14.9], [2.97, 5.94, 14.9], [0.0, 5.94, 14.9], [-2.97, 2.97, 17.0], [-1.48, 1.48, 17.0], [-1.48, 4.45, 17.0], [0.0, 5.94, 17.0], [-4.45, 4.45, 17.0], [1.48, 7.42, 17.0], [2.97, 5.94, 19.1], [0.0, 5.94, 19.1], [-5.94, 2.97, 19.1], [-2.97, 2.97, 19.1], [-0.02, 5.95, 21.05], [-4.55, 4.55, 21.16], [1.44, 7.46, 21.02], [-3.02, 3.01, 21.06], [-1.45, 1.44, 21.1], [-1.52, 4.5, 21.01], [0.08, 8.76, 23.34], [-3.02, 3.01, 22.96], [2.79, 6.09, 23.03], [-0.02, 5.95, 22.95], [-2.5, 1.88, 26.42], [-1.47, 1.4, 24.83], [-1.56, 4.55, 25.54], [0.35, 4.79, 26.45], [-4.28, 4.45, 25.57], [1.55, 7.56, 25.62], [-3.5, 2.11, 37.99], [2.18, 5.34, 37.73], [4.89, 5.6, 37.47], [0.62, 6.89, 36.2], [2.29, 5.22, 34.92], [5.0, 5.48, 34.66], [-4.17, 2.77, 34.41], [3.44, 7.04, 33.13], [5.11, 5.37, 31.85], [-4.06, 2.66, 31.59], [1.62, 5.89, 31.34], [3.29, 4.22, 30.06], [-3.95, 2.55, 28.78], [1.73, 5.78, 28.53], [4.44, 6.04, 28.27], [0.18, 7.34, 26.99], [-0.53, 5.08, 37.99], [-0.79, 2.37, 37.73], [1.92, 2.62, 37.47], [-2.35, 3.92, 36.2], [-0.68, 2.25, 34.92], [2.03, 2.51, 34.66], [-1.2, 5.74, 34.41], [0.47, 4.07, 33.13], [2.14, 2.4, 31.85], [-1.09, 5.63, 31.59], [-1.35, 2.92, 31.34], [0.32, 1.25, 30.06], [-0.98, 5.52, 28.78], [-1.24, 2.81, 28.53], [1.47, 3.07, 28.27], [-2.79, 4.37, 26.99], [-9.44, 5.08, 37.99], [-3.76, 8.31, 37.73], [-1.05, 8.56, 37.47], [-5.32, 9.86, 36.2], [-3.65, 8.19, 34.92], [-0.94, 8.45, 34.66], [-10.11, 5.74, 34.41], [-2.5, 10.01, 33.13], [-0.83, 8.34, 31.85], [-10.0, 5.63, 31.59], [-4.32, 8.86, 31.34], [-2.65, 7.19, 30.06], [-9.89, 5.52, 28.78], [-4.21, 8.75, 28.53], [-1.5, 9.01, 28.27], [-5.76, 10.31, 26.99], [-6.47, 8.05, 37.99], [-6.73, 5.34, 37.73], [-4.02, 5.6, 37.47], [-8.29, 6.89, 36.2], [-6.62, 5.22, 34.92], [-3.91, 5.48, 34.66], [-7.14, 8.71, 34.41], [-5.47, 7.04, 33.13], [-3.8, 5.37, 31.85], [-7.03, 8.6, 31.59], [-7.29, 5.89, 31.34], [-5.62, 4.22, 30.06], [-6.92, 8.49, 28.78], [-7.18, 5.78, 28.53], [-4.47, 6.04, 28.27], [-8.73, 7.34, 26.99]], "relaxed_positions_A": [[-5.94, 8.91, 6.87], [-2.97, 8.91, 6.81], [-2.97, 5.94, 6.87], [-5.94, 5.94, 6.81], [-2.97, 8.91, 8.78], [-1.49, 7.42, 8.8], [-7.42, 4.45, 8.8], [-5.94, 5.94, 8.78], [-4.46, 10.39, 8.79], [-4.45, 7.42, 8.79], [-2.97, 5.94, 10.82], [-5.94, 5.94, 10.79], [-5.94, 8.91, 10.82], [-2.97, 8.91, 10.79], [-5.94, 5.94, 12.8], [-4.45, 10.39, 12.8], [-4.45, 7.42, 12.8], [-2.97, 8.91, 12.8], [-1.48, 7.42, 12.8], [-7.42, 4.45, 12.8], [-5.94, 8.91, 14.9], [-2.97, 8.91, 14.9], [-2.97, 5.94, 14.9], [-5.94, 5.94, 14.9], [-2.97, 8.91, 17.0], [-1.48, 7.42, 17.0], [-7.42, 4.45, 17.0], [-5.94, 5.94, 17.0], [-4.45, 10.39, 17.0], [-4.45, 7.42, 17.0], [-2.97, 5.94, 19.1], [-5.94, 5.94, 19.1], [-5.94, 8.91, 19.1], [-2.97, 8.91, 19.1], [-5.93, 5.93, 21.26], [-4.42, 10.38, 21.23], [-4.44, 7.44, 21.32], [-2.94, 8.91, 21.27], [-1.52, 7.46, 21.21], [-7.43, 4.47, 21.23], [-5.88, 8.91, 23.24], [-2.83, 9.08, 23.58], [-2.85, 5.83, 23.38], [-6.06, 5.84, 23.48], [-3.04, 8.78, 25.67], [-1.42, 7.49, 25.44], [-7.75, 5.49, 26.58], [-5.91, 6.1, 25.57], [-4.57, 10.29, 25.55], [-4.43, 7.43, 25.2], [-0.0, 2.97, 6.87], [-8.91, 8.91, 6.81], [-8.91, 5.94, 6.87], [5.94, 5.94, 6.81], [2.97, 2.97, 8.78], [-7.43, 7.42, 8.8], [-7.42, 10.39, 8.8], [-5.94, 11.88, 8.78], [1.48, 4.45, 8.79], [-10.39, 7.42, 8.79], [-8.91, 5.94, 10.82], [-5.94, 11.88, 10.79], [-0.0, 2.97, 10.82], [-8.91, 8.91, 10.79], [0.0, 0.0, 12.8], [1.48, 4.45, 12.8], [1.48, 1.48, 12.8], [2.97, 2.97, 12.8], [-7.42, 7.42, 12.8], [-7.42, 10.39, 12.8], [0.0, 2.97, 14.9], [2.97, 2.97, 14.9], [-8.91, 5.94, 14.9], [0.0, 0.0, 14.9], [2.97, 2.97, 17.0], [-7.42, 7.42, 17.0], [-7.42, 10.39, 17.0], [0.0, 0.0, 17.0], [1.48, 4.45, 17.0], [1.48, 1.48, 17.0], [-8.91, 5.94, 19.1], [0.0, 0.0, 19.1], [0.0, 2.97, 19.1], [2.97, 2.97, 19.1], [0.01, 0.0, 21.18], [1.5, 4.43, 21.15], [-10.36, 7.41, 21.22], [-8.9, 8.92, 21.18], [-7.39, 7.43, 21.22], [-7.39, 10.39, 21.21], [-0.19, 3.07, 23.21], [-8.87, 8.98, 23.28], [-8.85, 5.93, 23.23], [-11.77, 5.92, 23.3], [3.04, 3.13, 25.29], [-7.38, 7.63, 25.3], [-7.21, 10.36, 25.42], [0.1, 0.13, 25.32], [1.44, 4.34, 25.21], [-10.09, 7.22, 25.37], [-0.0, 8.91, 6.87], [-2.97, 2.97, 6.81], [2.97, 5.94, 6.87], [-0.0, 5.94, 6.81], [-2.97, 2.97, 8.78], [-1.49, 1.48, 8.8], [-1.48, 4.45, 8.8], [-0.0, 5.94, 8.78], [-4.46, 4.45, 8.79], [1.49, 7.42, 8.79], [2.97, 5.94, 10.82], [0.0, 5.94, 10.79], [-0.0, 8.91, 10.82], [-2.97, 2.97, 10.79], [0.0, 5.94, 12.8], [-4.45, 4.45, 12.8], [1.48, 7.42, 12.8], [-2.97, 2.97, 12.8], [-1.48, 1.48, 12.8], [-1.48, 4.45, 12.8], [-5.94, 2.97, 14.9], [-2.97, 2.97, 14.9], [2.97, 5.94, 14.9], [0.0, 5.94, 14.9], [-2.97, 2.97, 17.0], [-1.48, 1.48, 17.0], [-1.48, 4.45, 17.0], [0.0, 5.94, 17.0], [-4.45, 4.45, 17.0], [1.48, 7.42, 17.0], [2.97, 5.94, 19.1], [0.0, 5.94, 19.1], [-5.94, 2.97, 19.1], [-2.97, 2.97, 19.1], [-0.02, 5.94, 21.18], [-4.48, 4.49, 21.19], [1.47, 7.42, 21.1], [-2.99, 2.97, 21.17], [-1.46, 1.45, 21.17], [-1.5, 4.45, 21.09], [0.15, 8.78, 23.41], [-2.99, 2.93, 23.17], [2.79, 6.06, 23.23], [-0.03, 5.9, 23.18], [-2.88, 1.44, 26.63], [-1.47, 1.37, 25.22], [-1.72, 4.34, 25.46], [-0.08, 4.62, 26.49], [-4.56, 4.5, 25.51], [1.37, 7.34, 25.56], [-3.92, 1.94, 38.08], [1.76, 5.17, 37.83], [4.47, 5.43, 37.57], [0.2, 6.73, 36.29], [1.87, 5.06, 35.02], [4.58, 5.32, 34.76], [-4.59, 2.61, 34.5], [3.03, 6.88, 33.23], [4.71, 5.19, 31.97], [-4.45, 2.47, 31.68], [1.24, 5.7, 31.51], [2.9, 4.01, 30.2], [-4.34, 2.44, 28.87], [1.39, 5.66, 28.73], [4.16, 5.79, 28.51], [-0.11, 7.33, 26.94], [-0.95, 4.91, 38.08], [-1.21, 2.2, 37.83], [1.5, 2.46, 37.57], [-2.77, 3.76, 36.29], [-1.1, 2.09, 35.02], [1.61, 2.35, 34.76], [-1.62, 5.58, 34.5], [0.06, 3.91, 33.23], [1.76, 2.22, 31.98], [-1.48, 5.45, 31.69], [-1.74, 2.75, 31.52], [-0.05, 1.11, 30.22], [-1.35, 5.39, 28.88], [-1.64, 2.65, 28.7], [1.14, 2.86, 28.38], [-3.13, 4.43, 26.92], [-9.86, 4.91, 38.08], [-4.18, 8.14, 37.83], [-1.47, 8.4, 37.57], [-5.74, 9.7, 36.29], [-4.07, 8.03, 35.02], [-1.36, 8.29, 34.76], [-10.52, 5.58, 34.5], [-2.91, 9.85, 33.23], [-1.23, 8.16, 31.97], [-10.4, 5.44, 31.72], [-4.7, 8.67, 31.55], [-3.05, 7.01, 30.22], [-10.28, 5.29, 28.98], [-4.61, 8.56, 28.75], [-1.92, 8.77, 28.44], [-6.03, 10.11, 27.14], [-6.89, 7.88, 38.08], [-7.15, 5.17, 37.83], [-4.44, 5.43, 37.57], [-8.71, 6.73, 36.29], [-7.04, 5.06, 35.02], [-4.33, 5.32, 34.76], [-7.56, 8.55, 34.5], [-5.88, 6.88, 33.23], [-4.2, 5.19, 31.97], [-7.41, 8.42, 31.67], [-7.7, 5.72, 31.48], [-6.02, 4.04, 30.2], [-7.3, 8.26, 28.86], [-7.55, 5.52, 28.71], [-4.84, 5.86, 28.5], [-9.1, 6.97, 27.21]], "largest_force_eV_per_A": 0.087}, "notes_on_the_results": {"warnings": ["The joined cell has rearranged, moving an atom of Mn in RbMnF₃ by 2.0 Å, and another search could end elsewhere.", "The crystals have begun to react or mix, and the values include that. These atoms have lost at least half of their shortest bonds to their own crystal, and are bonded to the other: 5 F of RbMnF₃ (from Mn to Cr), 1 Mn of RbMnF₃ (from F to Sb) and 1 Mn of RbMnF₃ (from F to Cr).", "Relaxation hadn't settled in the joined cell (0.09 eV/Å)."]}, "run_times": ["structure search with the learned potential PET-MAD and D3 (214 atoms): 445 s on 16 vCPUs (Intel Xeon).", "r²SCAN+rVV10 potentials and edges of a bulk crystal in our DFT code (10 atoms): 14 s on 16 vCPUs (Intel Xeon).", "HSE06 band edges of a bulk crystal in our DFT code (10 atoms): 15 s on 16 vCPUs (AMD EPYC).", "r²SCAN+rVV10 relaxation of a slab in our DFT code, 2 runs (214 atoms): 3,632 to 3,867 s each on 60 vCPUs (AMD EPYC, Intel Xeon).", "r²SCAN+rVV10 relaxation of a slab in our DFT code, 11 runs (64 to 214 atoms): 281 to 6,097 s each on 16 vCPUs (Intel Xeon).", "r²SCAN+rVV10 single point of a slab in our DFT code, 3 runs (214 atoms): 568 to 1,111 s each on 60 vCPUs (AMD EPYC).", "r²SCAN+rVV10 single point of a slab in our DFT code, 4 runs (64 to 150 atoms): 40 to 473 s each on 16 vCPUs (AMD EPYC, Intel Xeon).", "r²SCAN+rVV10 relaxation of a slab in our DFT code, with no result as it stopped with an error, 4 runs: 773 to 2,919 s each on 16 vCPUs (Intel Xeon)."]}